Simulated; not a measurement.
{"formula": "Nb5MoSb2", "space_group": "P-4m2", "property": "Bader charges", "method": {"name": "r²SCAN, with Bader's analysis of the density", "program": "our DFT code", "known_error": "In our tests on over 100 crystals, our DFT code's and VASP's mean charges of an element differed by 0.01 e in the median, and by about 0.3 e at most, in perchlorates, where our DFT code's match a calculation with all the electrons."}, "notes": ["Sites are numbered by element in the order of the structure's list, and are given only where an element's atoms differ by 0.05 e or more.", "A Bader charge is not an oxidation state: in a salt it's usually smaller, and in an alloy it also counts how the atoms share the space.", "Our own script averages the atoms' charges, and gives any maximum of the density on a bond between two like atoms of a non-metal or metalloid to those atoms.", "Electrons between the atoms, as in an electride, count as an atom's unless the density has a maximum there.", "The values leave out spin–orbit coupling."], "structure": {"cell": {"a": 5.245, "c": 5.24}, "sites": [["Nb", "1a", 0, 0, 0], ["Nb", "4k", 0.2497, 0.5, 0.2504], ["Mo", "1d", 0, 0, 0.5], ["Sb", "2g", 0, 0.5, 0.7498]], "relaxed_in": "r²SCAN", "starting_structure": "a guess, made by putting other elements into another crystal's structure, and relaxing or resizing it with learned potentials"}, "values": {"mean_charges_e": {"Nb": 0.47, "Mo": -0.27, "Sb": -1.04}, "charges_of_unlike_sites_e": {"Nb1": 0.57, "Nb2": 0.45}, "mean_basin_volumes_Å3": {"Nb": 16.2, "Mo": 18.4, "Sb": 22.4}}, "ground_state": {"method": "r²SCAN", "program": "our DFT code", "energy_above_hull_meV_per_atom": 0, "magnetic_order": "none"}, "run_times": {"this_property": ["Our DFT code, r²SCAN single point with Bader charges (8 atoms, 588 k-points): 35 s on 4 vCPUs (AMD EPYC)."]}}